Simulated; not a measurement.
{"formula": "CaLa4Cu6S10", "space_group": "P-1", "property": "orbital make-up of the electronic states", "method": {"name": "r²SCAN, with Löwdin's projections of the states", "program": "our DFT code", "known_error": "In our tests on 61 crystals, our DFT code and VASP agreed within 0.05 eV on a centre and 1 point on a share nine times in ten, but another choice of orbitals often changes a share by 10 to 60% of itself, and typically moves a centre by 0.1 eV, or by 0.3 for an early metal's d and 0.7 for a metal's p."}, "notes": ["Our DFT code projects the states on free atoms' orbitals, made orthogonal by Löwdin's method, and our own script averages over energy, so counts and shares are approximate.", "A shell's centre is the mean energy of the middle 80% of its filled states, over all its element's atoms, and its marks are the means around their 10% and 90% points. Its count includes its share of the bonds, so a formally empty shell has one too.", "Energies are from the valence-band top, and states are counted down to −12 eV, or −17 for La 5d and S 3p. A shell may have gaps between its marks, so its centre is a mean and needn't be a level. Weight in a distant band can pull a mark far out, and the centre too.", "The shares of the highest filled and the lowest empty state are means over any states that are degenerate with them. Those within 0.3 eV can differ, since a flatter band nearby can outweigh that state.", "The rest of the states lies in shells that aren't named, such as most elements' outer s, or in no orbital, as between the atoms. Most metals' empty p shells aren't projected on, so their neighbours' counts and shares take in part of that weight.", "The empty d shell of Ca is projected on for the shares, and not for the counts.", "The d shells of Ca and La are wide enough to take in part of the neighbours' states, so their weight in the filled states can be too high.", "The f shell of La is empty in the free atom, so its count is mixed in from other states, and its weight in the filled states depends much on the projection.", "r²SCAN puts the empty f levels of La too low, so their share of the lowest empty states can be too high.", "The remaining notes are on the crystal's structure and ground state.", "r²SCAN puts Cu's and Ag's filled d levels too high, so such a compound's gap is typically 0.6 to 1.1 eV too narrow, and can close."], "values": {"filled_shells": {"La 5d": {"electrons_per_atom": 1.8, "centre_eV": null, "lower_mark_eV": null, "upper_mark_eV": -1.2}, "La 4f": {"electrons_per_atom": 0.2, "centre_eV": -1.96, "lower_mark_eV": -4.2, "upper_mark_eV": -0.5}, "Cu 3d": {"electrons_per_atom": 9.7, "centre_eV": -2.05, "lower_mark_eV": -3.9, "upper_mark_eV": -0.8}, "S 3p": {"electrons_per_atom": 4.9, "centre_eV": -3.43, "lower_mark_eV": -5.2, "upper_mark_eV": -0.9}}, "shares_within_0.3_eV_of_the_valence_band_top_percent": {"S 3p": 46, "Cu 3d": 45, "La 5d": 3, "La 4f": 3, "Ca 3d": 1, "the rest": 3}, "shares_within_0.3_eV_of_the_conduction_band_bottom_percent": {"La 5d": 51, "La 4f": 20, "S 3p": 6, "Ca 3d": 5, "Cu 3d": 4, "the rest": 14}, "shares_of_the_highest_filled_state_percent": {"S 3p": 54, "Cu 3d": 39, "La 4f": 2, "La 5d": 2, "the rest": 2}, "shares_of_the_lowest_empty_state_percent": {"La 5d": 60, "La 4f": 10, "Cu 3d": 5, "S 3p": 5, "Ca 3d": 1, "the rest": 20}}, "structure": {"cell": {"a": 6.647, "b": 7.354, "c": 8.931, "alpha": 95.66, "beta": 105.8, "gamma": 90.33}, "sites": [["Ca", "1a", 0, 0, 0], ["La", "2i", 0.2265, 0.4273, 0.3314], ["La", "2i", 0.4354, 0.0902, 0.7446], ["Cu", "2i", 0.0607, 0.8335, 0.4505], ["Cu", "2i", 0.161, 0.3958, 0.9274], ["Cu", "2i", 0.2725, 0.6993, 0.8476], ["S", "2i", 0.0318, 0.9046, 0.7042], ["S", "2i", 0.1774, 0.407, 0.6723], ["S", "2i", 0.1942, 0.6781, 0.0864], ["S", "2i", 0.3786, 0.207, 0.0778], ["S", "2i", 0.4131, 0.7711, 0.4989]], "relaxed_in": "r²SCAN", "starting_structure": "a guess, made by putting other elements into another crystal's structure, and relaxing or resizing it with learned potentials"}, "ground_state": {"method": "r²SCAN", "program": "our DFT code", "energy_above_hull_meV_per_atom": 4, "magnetic_order": "none"}, "notes_on_the_results": {"notes": ["Part of La 5d lies far down, among the s bands, which pull its lower mark down to −12.1 eV, and can pull its centre too, which comes out at −4.15 eV, so neither is given as a value."]}, "run_times": {"this_property": ["Our DFT code, r²SCAN single point with density of states, 2 runs (21 atoms, 48 k-points, 504-point k-mesh for the density of states): 1.8 min each on 16 vCPUs (AMD EPYC).", "Of these, the runs added for the analysis of the shells (methods run: r²SCAN) used 28 vCPU-minutes.", "Of these, the runs added for the analysis of the band edges (methods run: r²SCAN) used 28 vCPU-minutes.", "A calculation may also rest on runs that weren't added for it."]}}